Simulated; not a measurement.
{"reaction": "Ir(C2H4)(acac) + Si2H6 → Ir(C2H4)(SiH3)2(acac)", "what": "Oxidative addition in the gas: the metal inserts into the Si–SiH3 bond of Si2H6.", "abbreviations": {"acac": "acetylacetonate, C5H7O2"}, "about": "One reaction of two uncharged molecules in the gas. The first is a precursor for atomic layer or chemical vapour deposition, a fragment of one or the product of its earlier exchanges, and the other a co-reactant, etchant, by-product or radical that it may meet. Such reactions run where doses overlap, and are only analogues of those on a surface. The reaction was listed by rule, so the same pair may react faster in another way, and its molecules may never have been made. Each is taken as a monomer, though some, such as BH3 and many of Al's, dimerise. Formulas show which atoms are joined, and no multiple bonds.", "method": {"program": "PySCF 2.15.1, in Gaussian basis sets with density fitting. Elements beyond Kr have scalar-relativistic core potentials, and lighter ones no relativity.", "search": "The learned potential OrbMol-v2 searched each molecule's shapes, conformers and spins. It sought the path from random guesses with the bonds half made, and by drawing the free molecules together, and followed each saddle down on both sides. Isomers of one complex are taken to interconvert freely.", "structures": "The lowest few forms of each molecule and the lowest path's saddles were relaxed in ωB97X-D3(BJ), in def2-TZVP with def2-SVP on C and H. So were that path's intermediates, and the reactants' complex and the deepest one where the potential binds them by over 34 kJ/mol, in one whole spin. That functional also gave the harmonic vibrations (by finite differences), the dipoles, the Mayer bond orders and the Hirshfeld charges, whose free atoms are spherical, spin-restricted Hartree–Fock ones.", "energies": "Single points on those structures in def2-TZVPD, with no counterpoise correction. ωB97M-V is the main method, and each molecule has the spin that is lowest in it. Open shells are unrestricted, and so is a singlet saddle, pair's complex or molecule with a partly filled d shell, where ωB97X-D3(BJ) finds that lower. Those states were tested for stability only in that functional, from which the others start. The d⁰ molecules of Cr, Ru and Os were tested too, unless a doubt says otherwise, but are taken as open shells only where all four functionals prefer that by 8 kJ/mol or more, since exact exchange favours it. Other singlet molecules are restricted and untested. r²SCAN has no exact exchange, and usually puts barriers too low. Spin–orbit coupling is left out, but for the levels of free O, OH and halogen atoms, which are from separate first-order PBE0 runs in our DFT code.", "thermal_terms": "Ideal gases at 1 bar, of rigid rotors with unscaled harmonic vibrations, each in one conformer. The entropy of modes under about 100 cm⁻¹ is damped by Grimme's formula. All the methods share these terms."}, "known_errors": ["Against measurements on small molecules, ωB97M-V missed three of our five marks. Its reaction enthalpies are off by 7 kJ/mol on average (8%) in 27 cases with no transition metal, which passed, and by 20 (24%) in 14 with one, which missed. Its 16 rates of abstraction are off threefold on average, which passed. Its 12 other rates are off twentyfold, and their changes between like cases by 106%, which missed. The worst are its only two of transition metals: Ti(NMe2)4 with NH3 is ten million times too slow, for no known reason, and Fe(CO)4 with H2, which changes spin, 20,000 times too fast. Its 20 activation energies are off by 7 kJ/mol (42%), which missed. In that order CCSD(T), which lacks that Ti case, is off by 6%, 16%, elevenfold, eightfold and 21%. Four more cases have no calculated rate. Nearly all the rates are of silanes and germanes, and none is of Mo, W, Ru, Rh or Ir, nor of an exchange between centres, a silylation, an addition to an oxo or a transfer of O.", "In 47 random cases with a rate, most of them small, a separate search from other random starts gave one over ten times higher in 1 (2%), by 300,000 times, and over ten times lower in 2.", "DFT refines only the potential's lowest saddle for a stage, unless that fails. "], "molecules": {"Ir(C2H4)(acac)": {"spin": "singlet", "charges_e": ["Ir +0.18"], "dipole_D": 2.6, "symmetry_number": 1}, "Si2H6": {"spin": "singlet", "reacting_bonds": ["Si–Si 2.33 Å, order 0.95"], "charges_e": ["Si +0.20"], "dipole_D": 0.0, "symmetry_number": 6}, "Ir(C2H4)(SiH3)2(acac)": {"spin": "singlet", "reacting_bonds": ["Ir–Si 2.31 Å, order 0.94", "Ir–Si 2.31 Å, order 0.95"], "charges_e": ["Ir +0.13"], "dipole_D": 4.86, "symmetry_number": 1}}, "the_parted_bond_in_the_product": "Si–Si 2.78 Å, order 0.29", "reaction_enthalpy_at_298_K_kJ_mol": {"ωB97M-V": -274.9, "PW6B95-D3(BJ)": -269.3, "PBE0-D3(BJ)": -276.1, "r²SCAN-D4": -283.6, "range": "14.3 kJ/mol, 5% of their mean size", "signs": "agree"}, "of_which_zero_point_kJ_mol": 11.5, "reaction_entropy_at_298_K_J_mol_K": -178.5, "ωB97M-V_reaction_free_energy_at_1_bar_kJ_mol": {"100 °C": -208.0, "200 °C": -189.9, "300 °C": -171.9, "400 °C": -154.1}, "paths": [{"whole_spin": "singlet", "tries": 276, "path": "None was found, which doesn't show that the reaction is slow."}], "notes_on_the_results": {"doubts": ["In the product the parted bond is only 0.45 Å longer than it was, so some of it remains, as a bridge or as in a σ complex."]}, "run_times": ["search over shapes, conformers and spins, with the learned potential OrbMol-v2, 2 runs (8 to 21 atoms): 16 to 54 s each on 4 vCPUs (Intel Xeon).", "ωB97X-D3(BJ) relaxations and vibrations, and single points in four functionals, in PySCF (21 atoms): 8,063 s on 8 vCPUs (AMD EPYC).", "ωB97X-D3(BJ) relaxations and vibrations, and single points in four functionals, in PySCF (8 atoms): 60 s on 4 vCPUs (AMD EPYC).", "search over shapes, conformers and spins, with the learned potential OrbMol-v2 (29 atoms): 214 s on 16 vCPUs (AMD EPYC).", "ωB97X-D3(BJ) relaxations and vibrations, and single points in four functionals, in PySCF (29 atoms): 3,683 s on 16 vCPUs (AMD EPYC).", "search for a reaction's path, with the learned potential OrbMol-v2, 2 runs (29 atoms): 707 to 2,390 s each on 16 vCPUs (AMD EPYC, Intel Xeon)."]}